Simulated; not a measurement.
{"series": "Adsorption of water and the alcohols, ROH, on InP(100)-(2×2), ending in P dimers with one H each", "what_changes": "the group R", "about": "These values are gathered from the members' own records, and the series may have further members that aren't given here. A pair of members is compared in the methods that have both. The methods disagree on it if two put it in opposite orders, each by more than any stated margin, and it's otherwise too close to tell if one is within that margin. Signs are counted likewise. A percentage is null where the mean size is within the margin. Agreement between methods doesn't show that they're right.", "quantities": [{"quantity": "adsorption energy, in eV", "methods_and_checks": ["Plane-wave PAW DFT, with one adsorbate in a periodic slab's cell. A learned potential proposed the poses, r²SCAN+rVV10 relaxed the best, and the other functionals took its lowest structure, which they relaxed again on metals and left as it was elsewhere, so another form may be lower in them. Each value is for the lowest structure found in which the adsorbate stays whole, counted from the clean slab and the free adsorbate, and is negative for binding. A member that reacted in every start, or in effect in its lowest structure, is missing. Reactions weren't searched for and no barrier was calculated, so a member with no remark on a lower product may be only metastable too. Members can also differ in their cell, as each one's coverage shows, and unlike surfaces in their slab's thickness and in how fully they're ended."], "members": [{"member": "H2O", "note": "0.7 per nm²; no bond to the surface; its class is unchecked against measurements", "r²SCAN+rVV10": -0.43, "rev-vdW-DF2": -0.36, "RPBE-D3": -0.35, "HSE06-D3": -0.39, "ωB97M-V": -0.43}, {"member": "MeOH", "note": "0.7 per nm²; no bond to the surface; its class is unchecked against measurements", "r²SCAN+rVV10": -0.51, "rev-vdW-DF2": -0.43, "RPBE-D3": -0.41, "HSE06-D3": -0.49, "ωB97M-V": -0.53}, {"member": "EtOH", "note": "0.7 per nm²; no bond to the surface; its class is unchecked against measurements", "r²SCAN+rVV10": -0.58, "rev-vdW-DF2": -0.5, "RPBE-D3": -0.49, "HSE06-D3": -0.58, "ωB97M-V": -0.61}], "agreement": {"margin": 0.05, "all methods": {"on_each_member's_sign": {"agree": 3, "disagree": 0}, "on_each_pair's_order": {"agree": 3, "disagree": 0}}, "rev-vdW-DF2 against r²SCAN+rVV10": {"on_each_member's_sign": {"agree": 3, "disagree": 0}, "on_each_pair's_order": {"agree": 3, "disagree": 0}, "mean_difference": 0.0767, "mean_absolute_difference_as_percent_of_the_mean_size": 15.1, "mean_absolute_difference_in_changes_between_members_as_percent_of_their_mean_size": 6.7}, "RPBE-D3 against r²SCAN+rVV10": {"on_each_member's_sign": {"agree": 3, "disagree": 0}, "on_each_pair's_order": {"agree": 3, "disagree": 0}, "mean_difference": 0.09, "mean_absolute_difference_as_percent_of_the_mean_size": 17.8, "mean_absolute_difference_in_changes_between_members_as_percent_of_their_mean_size": 13.3}, "HSE06-D3 against r²SCAN+rVV10": {"on_each_member's_sign": {"agree": 3, "disagree": 0}, "on_each_pair's_order": {"agree": 3, "disagree": 0}, "mean_difference": 0.02, "mean_absolute_difference_as_percent_of_the_mean_size": 3.9, "mean_absolute_difference_in_changes_between_members_as_percent_of_their_mean_size": 26.7}, "ωB97M-V against r²SCAN+rVV10": {"on_each_member's_sign": {"agree": 3, "disagree": 0}, "on_each_pair's_order": {"agree": 3, "disagree": 0}, "mean_difference": -0.0167, "mean_absolute_difference_as_percent_of_the_mean_size": 3.3, "mean_absolute_difference_in_changes_between_members_as_percent_of_their_mean_size": 20.0}}}]}